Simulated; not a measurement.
{"formula": "LiEuB3S6", "space_group": "Cc", "property": "effective masses", "method": {"name": "r²SCAN without spin–orbit coupling or phonons, as the bare bands' conductivity masses, averaged over each edge's carriers at 300 K", "program": "The DFT code and BoltzTraP2 26.3.1"}, "notes": ["A carrier's mass is the harmonic mean over directions.", "The distance to the next band is the least at one k-point, among the states within 0.1 eV of the edge.", "A density-of-states mass is that of one band with both spins which would hold as many carriers.", "Spin–orbit coupling on its heavy atoms can change the masses markedly.", "The moments are held in their order, which a real crystal may have lost at 300 K. Another order, even of nearly the same energy, can halve or double a heavy mass.", "Values are capped at 50 mₑ. A heavier mass is only rough, and the interpolation's noise can make it far too light.", "r²SCAN puts europium's filled 4f states too high, so the holes here may be theirs where a real crystal's aren't.", "Coordinates of k are in the reciprocal axes of the conventional cell.", "The remaining notes are on the crystal's structure and ground state.", "r²SCAN can make the volume of a compound of divalent Eu 5% too small.", "r²SCAN puts europium's filled 4f states too high, so the real gap may be much wider than r²SCAN's.", "r²SCAN can choose the wrong magnetic order, or give one to a crystal that really has none."], "caution": "Some of these results are doubtful; see the notes after them.", "structure": {"cell": {"a": 14.939, "b": 8.684, "c": 7.826, "beta": 116.69}, "sites": [["Li", "4a", 0, 0.1089, 0], ["Eu", "4a", 0.1634, 0.3812, 0.4642], ["B", "4a", 0.2013, 0.0385, 0.8931], ["B", "4a", 0.3257, 0.3228, 0.906], ["B", "4a", 0.4241, 0.0099, 0.0001], ["S", "4a", 0.0322, 0.3958, 0.0433], ["S", "4a", 0.0883, 0.0524, 0.3598], ["S", "4a", 0.203, 0.247, 0.8601], ["S", "4a", 0.3079, 0.0886, 0.4542], ["S", "4a", 0.3216, 0.4794, 0.3413], ["S", "4a", 0.4425, 0.2165, 1.001]], "relaxed_in": "r²SCAN", "starting_structure": "a guess, made by putting other elements into another crystal's structure, and relaxing or resizing it with learned potentials"}, "values": {"electron_mass_mₑ": 3.1, "electron_masses_by_direction_mₑ": {"along b": 2.2, "at 12° from a": 3.0, "at 12° from the normal to the ab plane": 5.6}, "electron_density_of_states_mass_mₑ": 4.3, "effective_density_of_conduction_states_at_300_K_per_cm3": 2.2e+20, "conduction_bottom_at": "near k = (0.49, 0.33, −0.18)", "distance_to_the_next_conduction_band_of_its_spin_eV": 0.04, "distance_to_the_conduction_bottom_of_the_other_spin_eV": 0.09, "hole_mass_mₑ": "over 50", "hole_masses_by_direction_mₑ": {"at 27° from [101]": "over 50", "at 11° from [10−1]": "over 50", "along b": "over 50"}, "hole_density_of_states_mass_mₑ": 32, "effective_density_of_valence_states_at_300_K_per_cm3": 4.6e+21, "valence_top_at": "Γ", "distance_to_the_next_valence_band_of_its_spin_eV": 0.0, "distance_to_the_valence_top_of_the_other_spin_eV": 2.41}, "ground_state": {"method": "r²SCAN", "program": "dft", "energy_above_hull_meV_per_atom": 0, "magnetic_order": "ferromagnetic", "kind_of_order_is_decided_in_this_method": false}, "notes_on_the_results": {"notes": ["The valence band comes within 0.02 eV of its top at a point near k = (0.49, 0.33, −0.18) too.", "Holes, whose edge lies at Γ: 300 mₑ at 27° from [101], 430 at 11° from [10−1] and 800 along b, with a harmonic mean of 430. Their band comes within 0.02 eV of that edge at a point near k = (0.49, 0.33, −0.18), where the gap counts as direct. Their density-of-states mass, that of one band with both spins which would hold as many carriers as all their valleys do, is 32.4 mₑ. At the edge's own wavevector, the next band of its spin lies 0.01 eV lower. Among the states within 0.1 eV of the edge, that vertical distance falls to zero. The other spin's edge lies about 2.41 eV lower.", "The gap of these bands, 0.77 eV, is well under HSE06's, 2.52, so their edges may be other states than the real ones, or have other shapes.", "The remaining notes are on the crystal's structure and ground state.", "The magnetic order is undecided, since the lowest states are too close to rank with confidence."], "on_the_method": {"known_error": "We have no test on magnets or on bands as narrow as its electrons' and holes', whose masses depend strongly on the functional, and whose real carriers often hop as small polarons."}}, "run_times": {"this_property": ["r²SCAN single point with band energies, 6 runs (22 atoms, 120 k-points, spin-polarised): from 35 s (bands at 40 k-points) to 3.3 min (bands at 320 k-points) on 16 vCPUs, summing to 11 min.", "BoltzTraP2, band interpolation and Boltzmann transport (22 atoms, 21 bands, 546 irreducible k-points): 8 s on 4 vCPUs (Intel Xeon).", "Together these used 3.0 vCPU-hours."]}}